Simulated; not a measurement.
{"formula": "Ti8Pt3Ag", "space_group": "P4/mmm", "property": "Bader charges", "method": {"name": "r²SCAN, with Bader's analysis of an all-electron density by linearised augmented plane waves (LAPW), on the structure that was relaxed by PAW", "program": "The DFT code, after a first analysis in the DFT code", "known_error": "LAPW is used since a first analysis by PAW showed a very flat density between the atoms. There a small change of the density can create, remove or multiply the electrons outside the atoms, and the DFT code warns that even a small error or strain can change an atom's charge by over 1 e. We give no figure for LAPW's own error, and these values are for one functional, one volume and one k-mesh, and for its default basis. A larger basis can still change or remove a faint maximum."}, "notes": ["Sites are numbered by element in the order of the structure's list, and are given only where an element's atoms differ by 0.05 e or more.", "A Bader charge is not an oxidation state: in a salt it's usually smaller, and in an alloy it also counts how the atoms share the space.", "Our own script averages the atoms' charges, and gives any maximum of the density on a bond between two like atoms of a non-metal or metalloid to those atoms.", "Electrons between the atoms, as in an electride, count as an atom's unless the density has a maximum there.", "The values leave out spin–orbit coupling."], "values": {"mean_charges_e": {"Ti": 0.9, "Pt": -1.77, "Ag": -1.12}, "charges_of_unlike_sites_e": {"Ti1": 0.97, "Ti2": 0.95, "Ti3": 0.97, "Ti4": 0.69}, "mean_basin_volumes_Å3": {"Ti": 12.4, "Pt": 23.0, "Ag": 22.7}, "electrons_outside_the_atoms_per_formula_unit": 0.75}, "structure": {"cell": {"a": 3.121, "c": 19.984}, "sites": [["Ti", "2g", 0, 0, 0.1631], ["Ti", "2g", 0, 0, 0.3226], ["Ti", "2h", 0.5, 0.5, 0.0797], ["Ti", "2h", 0.5, 0.5, 0.4082], ["Pt", "1a", 0, 0, 0], ["Pt", "2h", 0.5, 0.5, 0.2429], ["Ag", "1b", 0, 0, 0.5]], "relaxed_in": "r²SCAN", "starting_structure": "a guess, made by putting other elements into a structure that a learned potential had relaxed, and scaling its cell"}, "ground_state": {"method": "r²SCAN", "program": "dft", "energy_above_hull_meV_per_atom": 101, "magnetic_order": "none"}, "notes_on_the_results": {"notes": ["The density has maxima away from the nuclei, whose 0.75 electrons per formula unit belong to no atom.", "Those maxima are faint: on the way to a nearby nucleus the density falls by at most 0.41%. The charges of a formula unit's atoms add up to the electrons outside the atoms, and so depend on them too.", "A run by PAW on the same build, with a cutoff of 700 eV, has 0.73 electrons per formula unit outside the atoms, and the same charges within 0.01 e."]}, "run_times": {"this_property": ["r²SCAN single point with Bader charges (12 atoms, 484 k-points): 95 s on 4 vCPUs (Intel Xeon).", "r²SCAN all-electron LAPW single point with Bader charges (12 atoms, 484 k-points): 7.7 min on 4 vCPUs (Intel Xeon).", "r²SCAN single point with Bader charges (12 atoms, 484 k-points, 700 eV cutoff): 83 s on 4 vCPUs (Intel Xeon).", "Together these used 42 vCPU-minutes."]}}